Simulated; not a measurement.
{"material": "Pm-3m HoTl(110) on F-43m ZrCoBi(110)", "family": "metals on semiconductors and insulators", "design": {"substrate": "ZrCoBi", "film": "HoTl", "fit": 1}, "method": "One abrupt interface between two stoichiometric slabs in vacuum, at 0 K, with the film strained to the substrate. Indices are on the axes of each space group's standard setting. Each crystal was relaxed beforehand in r²SCAN+rVV10 in VASP. The learned potential PET-MAD ranked its faces and endings, and with D3 chose the arrangement, and but for magnetic metals and some other magnets set the film's thinning and inner displacements and each slab's far face, which DFT holds as they are. r²SCAN+rVV10 in our DFT code (PAW, 480 eV, dipole correction) relaxed up to 6 Å on each side of the interface, and the same atoms of each slab alone, for up to three pairs of endings. The values are those of the pair with the highest work of separation less the cost of its two cuts, which is the potential's less what the bare slabs gain in DFT. Band edges are those of the unstrained bulk crystals in HSE06, plus any spin–orbit shift from r²SCAN in VASP, lined up by the atoms' potentials in each slab's middle, and followed to the interface along any field there.", "check_against_measurements": {"summary": "The barriers were compared with published measurements on 249 pairs, whatever face was measured and with a pair's two barriers related by its measured gap, and were 0.45 eV off for electrons and 0.53 for holes (root mean square), with the largest misses on wide gaps. Their differences between two substrates under one metal beat predicting none, though for electrons only narrowly without the gaps of over 5 eV, but those between two metals on one substrate didn't: they were 0.44 eV off against 0.38, though 70% of those measured at 0.2 eV or more had the right sign. The works were compared with those of 62 pairs, mostly from liquid drops on ceramics or glass and then raised by 28% (the median by which the solid metals' calculated surface energies exceed their liquids' measured surface tensions), and were 0.76 J/m² too high on average, most of all on nitrides, SiC and diamond, and their differences were worse than predicting none (1.04 against 0.54 J/m²). The dipole is unchecked. Where two metals' barriers were calculated to differ by 0.65 eV or more, the measured difference was typically a third of that, so a ranking of metals is the calculation's, and may not hold in real contacts. The 25 electron barriers that were calculated at 0.6 eV or less, with 1.5 eV or more for holes, were 0.5 eV too low on average. About a fifth of the library was added after this comparison: most of its magnets, ordered alloys and semimetals, every crystal of over 24 atoms, and those with Pr, Nd or a noble gas. Eleven electron barriers with those metals, seven of them Cr's, were then 0.77 eV off, or 0.43 without Cr on BN, which was 2.2 eV too low. Three more were stopped unfinished.", "properties": {"electron barrier": {"bar": "missed, with an error in a change of substrate of 0.63 eV, against a bar of 0.40 and 1.31 for predicting no change", "least_change_taken_as_resolved": "0.65 eV"}, "hole barrier": {"bar": "missed, with an error in a change of substrate of 0.80 eV, against a bar of 0.40 and 1.71 for predicting no change", "least_change_taken_as_resolved": "0.8 eV"}}, "failed": {"a barrier's change between two metals on one substrate": "an error of 0.44 eV, against a bar of 0.40 and 0.38 for predicting no change", "work of separation": "an error in a change of 1.04 J/m², against a bar of 0.45 and 0.54 for predicting no change"}}, "known_limit": "Against measurements of liquid metals on crystals with a gap, this method's works of separation did worse than predicting no change. They are those of ideal, clean faces, and can be many times the measured ones, above all on diamond, SiC and nitrides. Where our DFT code holds a lanthanide's 4f shell in the core, it uses pslibrary's PAW files with an added f projector. That projector was set by agreement with VASP, so a repeat in VASP isn't wholly independent. Our DFT code often warns that a k-mesh, which is shifted off Γ, lacks the crystal's symmetry. For 107 bulk crystals with that warning, the HSE06 gaps were within 0.1 eV of VASP's. Its effect on the slabs is untested.", "warnings": ["The 4f electrons of Ho are held in the core, as for a trivalent atom, by pslibrary's PAW files with an added f projector that was set by agreement with VASP.", "Nothing tests how far the two crystals would react in time, or whether this interface could be grown. Other faces, endings or oxygen contents can give very different values."], "caution": "Some of these results are doubtful; see the notes after them.", "substrate": {"formula": "ZrCoBi", "space_group": "F-43m", "lattice_lengths_A": [6.167, 6.167, 6.167], "face": "(110)", "cells_in_the_ending": 1, "outer_planes_before_relaxing": "ZrCoBi, ZrCoBi at 2.2 Å", "on_the_relaxed_bare_face": "each element's outermost atom lies at a depth of 0.0 Å for Bi, 0.4 Å for Zr and 0.5 Å for Co", "hse06_gap_eV": 1.3, "r2scan_rvv10_gap_without_spin_orbit_coupling_eV": 1.14, "spin_orbit_coupling_included": true, "bare_ionisation_energy_eV": 4.5, "bare_electron_affinity_eV": 3.2}, "film": {"formula": "HoTl", "space_group": "Pm-3m", "lattice_lengths_A": [3.731, 3.731, 3.731], "face": "(110)", "cells_in_the_ending": 1, "outer_planes_before_relaxing": "HoTl, HoTl at 2.6 Å", "on_the_relaxed_bare_face": "each element's outermost atom lies at a depth of 0.0 Å for Tl and 0.1 Å for Ho", "note": "The lattice lengths are the unstrained crystal's, and the bare levels the strained film's.", "bare_work_function_eV": 3.75}, "fit": "4 cells of HoTl(110) on 3 of ZrCoBi(110), with [001] along [1-1-2], in 80.7 Å² and 139 atoms; the film is strained by +1.2% and +1.2% in the plane and −1.1% along its normal", "values": {"electron_barrier_eV": 0.56, "hole_barrier_eV": 0.74, "work_of_separation_J_per_m2": 2.13, "shortest_distance_across_A": 2.57, "interface_dipole_eV": -0.01}, "standard_errors": {}, "definitions": {"electron_barrier_eV": "The substrate's conduction edge less the Fermi level.", "hole_barrier_eV": "The Fermi level less the substrate's valence edge.", "work_of_separation_J_per_m2": "The energy to part the interface into two relaxed slabs, with the film still strained.", "shortest_distance_across_A": "The shortest distance between an atom of the substrate and one of the film.", "interface_dipole_eV": "How far joining raises the film's levels against the substrate's, from where a common vacuum level puts them."}, "search": ["the learned potential PET-MAD, with D3's dispersion, relaxed 32 placings, and has a work of separation of 2.18 J/m² for this one", "ZrCoBi ends, before relaxing and in one cell of its face, in ZrCoBi, ZrCoBi at 2.2 Å", "HoTl ends, before relaxing and in one cell of its face, in HoTl, HoTl at 2.6 Å", "the potential has no spin, and was given Y in place of Ho"], "other_endings": [], "bonding": "shortest distance across 2.57 Å (Ho–Co, the film's atom first); contacts within 1.17 times their covalent radii and 0.7 Å of both atoms' shortest: Ho–Co 2.5 per nm² at 2.57–3.29 Å, Tl–Co 2.5 per nm² at 2.71–2.73 Å, Ho–Bi 5.0 per nm² at 3.08–3.34 Å, Tl–Zr 5.0 per nm² at 3.10–3.30 Å, Ho–Zr 5.0 per nm² at 3.17–3.67 Å, Tl–Bi 3.7 per nm² at 3.33–3.39 Å", "structure": {"cell_A": [[4.361, 6.167, 0.0], [-8.722, 6.167, 0.0], [0.0, 0.0, 50.4]], "symbols": "Zr Co Bi Zr Co Bi Zr Co Bi Zr Co Bi Zr Co Bi Zr Co Bi Zr Co Bi Zr Co Bi Zr Co Bi Zr Co Bi Zr Co Bi Zr Co Bi Zr Co Bi Zr Co Bi Zr Co Bi Zr Co Bi Zr Co Bi Zr Co Bi Zr Co Bi Zr Co Bi Zr Co Bi Zr Co Bi Zr Co Bi Zr Co Bi Zr Co Bi Zr Co Bi Zr Co Bi Zr Co Bi Zr Co Bi Zr Co Bi Zr Co Bi Zr Co Bi Zr Co Bi Ho Tl Ho Tl Ho Tl Ho Tl Ho Tl Ho Tl Ho Tl Ho Tl Ho Tl Ho Tl Ho Tl Ho Tl Ho Tl Ho Tl Ho Tl Ho Tl Ho Tl Ho Tl Ho Tl Ho Tl", "substrate_atoms": 99, "positions_from_the_learned_potential_A": [[-4.36, 6.14, 7.87], [-2.18, 10.78, 7.94], [-4.36, 9.21, 7.5], [-2.18, 9.27, 9.83], [-4.36, 7.67, 9.88], [-6.54, 6.2, 9.98], [-4.36, 6.15, 12.11], [-2.18, 10.79, 12.1], [-4.36, 9.24, 12.06], [-2.18, 9.25, 14.25], [-4.36, 7.71, 14.25], [-2.18, 6.17, 14.25], [-4.36, 12.33, 16.43], [-6.54, 4.63, 16.43], [-4.36, 9.25, 16.43], [-2.18, 9.25, 18.61], [-4.36, 7.71, 18.61], [-2.18, 6.17, 18.61], [-4.36, 6.17, 20.79], [-2.18, 10.79, 20.79], [-4.36, 9.25, 20.79], [-2.18, 9.25, 22.97], [-4.36, 7.71, 22.97], [-2.18, 6.17, 22.97], [-4.35, 6.16, 25.12], [-2.18, 10.78, 25.11], [-4.37, 9.26, 25.13], [-2.21, 9.24, 27.28], [-4.37, 7.72, 27.3], [-2.22, 6.15, 27.3], [-4.42, 6.08, 29.42], [-6.54, 4.64, 29.31], [-4.31, 9.17, 29.62], [-4.36, 12.3, 7.87], [2.18, 4.61, 7.94], [-0.0, 3.04, 7.5], [2.18, 3.11, 9.83], [-0.0, 1.5, 9.88], [2.18, 6.2, 9.98], [-4.36, 12.32, 12.11], [2.18, 4.62, 12.1], [-0.0, 3.07, 12.06], [-6.54, 9.25, 14.25], [0.0, 1.54, 14.25], [-6.54, 6.17, 14.25], [-0.0, 6.17, 16.43], [2.18, 4.63, 16.43], [0.0, 3.08, 16.43], [-6.54, 9.25, 18.61], [0.0, 1.54, 18.61], [-6.54, 6.17, 18.61], [0.0, 0.0, 20.79], [2.18, 4.63, 20.79], [-0.0, 3.08, 20.79], [-6.54, 9.25, 22.97], [0.0, 1.54, 22.97], [-6.54, 6.17, 22.97], [4.35, 6.18, 25.14], [2.19, 4.63, 25.17], [0.02, 3.09, 25.16], [-6.49, 9.29, 27.38], [0.02, 1.54, 27.32], [-6.54, 6.2, 27.24], [-4.25, 12.26, 29.48], [2.12, 4.82, 29.62], [0.04, 3.04, 29.52], [-0.0, 6.14, 7.87], [-2.18, 4.61, 7.94], [-0.0, 9.21, 7.5], [-2.18, 3.11, 9.83], [-0.0, 7.67, 9.88], [-2.18, 6.2, 9.98], [0.0, 6.15, 12.11], [-2.18, 4.62, 12.1], [-0.0, 9.24, 12.06], [-2.18, 3.08, 14.25], [0.0, 7.71, 14.25], [2.18, 6.17, 14.25], [-4.36, 6.17, 16.43], [-2.18, 4.63, 16.43], [0.0, 9.25, 16.43], [-2.18, 3.08, 18.61], [-0.0, 7.71, 18.61], [2.18, 6.17, 18.61], [0.0, 6.17, 20.79], [-2.18, 4.63, 20.79], [0.0, 9.25, 20.79], [-2.18, 3.08, 22.97], [-0.0, 7.71, 22.97], [2.18, 6.17, 22.97], [0.0, 6.16, 25.15], [-2.18, 4.61, 25.14], [-4.36, 3.08, 25.14], [-2.17, 3.07, 27.33], [-0.03, 7.66, 27.27], [2.2, 6.18, 27.35], [-0.06, 6.13, 29.42], [-2.16, 4.55, 29.46], [-0.06, 9.2, 29.46], [0.08, 4.58, 42.78], [-5.36, 10.75, 42.9], [-6.46, 9.22, 40.13], [1.18, 6.13, 40.12], [0.08, 4.59, 37.49], [-5.37, 10.76, 37.49], [2.16, 3.12, 34.84], [1.16, 6.31, 34.74], [0.12, 4.54, 32.25], [3.21, 4.87, 32.16], [-4.28, 7.67, 42.78], [-1.0, 7.66, 42.9], [-2.1, 6.13, 40.13], [-3.19, 9.22, 40.12], [-4.28, 7.67, 37.49], [-1.01, 7.67, 37.49], [-2.11, 6.12, 34.94], [-3.18, 9.28, 34.94], [-4.42, 7.81, 32.51], [-0.99, 7.52, 32.24], [-2.1, 1.5, 42.78], [-7.54, 7.66, 42.9], [-8.64, 6.13, 40.13], [-1.01, 3.05, 40.12], [-2.1, 1.51, 37.49], [-7.55, 7.67, 37.49], [-4.34, 12.24, 34.79], [-1.09, 2.93, 34.74], [-2.29, 1.81, 31.56], [-7.52, 7.55, 32.12], [-6.46, 4.58, 42.78], [-3.18, 4.58, 42.9], [-4.28, 3.05, 40.13], [-5.37, 6.13, 40.12], [-6.46, 4.59, 37.49], [-3.19, 4.59, 37.49], [-4.3, 3.18, 34.72], [-5.49, 6.14, 34.91], [-6.34, 4.53, 31.89], [-3.04, 5.06, 32.03]], "relaxed_positions_A": [[-4.36, 6.14, 7.87], [-2.18, 10.78, 7.94], [-4.36, 9.21, 7.5], [-2.18, 9.27, 9.83], [-4.36, 7.67, 9.88], [-6.54, 6.2, 9.98], [-4.36, 6.15, 12.11], [-2.18, 10.79, 12.1], [-4.36, 9.24, 12.06], [-2.18, 9.25, 14.25], [-4.36, 7.71, 14.25], [-2.18, 6.17, 14.25], [-4.36, 12.33, 16.43], [-6.54, 4.63, 16.43], [-4.36, 9.25, 16.43], [-2.18, 9.25, 18.61], [-4.36, 7.71, 18.61], [-2.18, 6.17, 18.61], [-4.36, 6.17, 20.79], [-2.18, 10.79, 20.79], [-4.36, 9.25, 20.79], [-2.18, 9.25, 22.97], [-4.36, 7.71, 22.97], [-2.18, 6.17, 22.97], [-4.36, 6.17, 25.14], [-2.18, 10.79, 25.13], [-4.37, 9.25, 25.14], [-2.2, 9.25, 27.3], [-4.36, 7.72, 27.32], [-2.21, 6.16, 27.33], [-4.41, 6.07, 29.46], [-6.53, 4.64, 29.36], [-4.3, 9.15, 29.64], [-4.36, 12.3, 7.87], [2.18, 4.61, 7.94], [-0.0, 3.04, 7.5], [2.18, 3.11, 9.83], [-0.0, 1.5, 9.88], [2.18, 6.2, 9.98], [-4.36, 12.32, 12.11], [2.18, 4.62, 12.1], [-0.0, 3.07, 12.06], [-6.54, 9.25, 14.25], [0.0, 1.54, 14.25], [-6.54, 6.17, 14.25], [0.0, 6.17, 16.43], [2.18, 4.63, 16.43], [0.0, 3.08, 16.43], [-6.54, 9.25, 18.61], [0.0, 1.54, 18.61], [-6.54, 6.17, 18.61], [0.0, 0.0, 20.79], [2.18, 4.63, 20.79], [0.0, 3.08, 20.79], [-6.54, 9.25, 22.97], [0.0, 1.54, 22.97], [-6.54, 6.17, 22.97], [4.35, 6.17, 25.15], [2.19, 4.63, 25.18], [0.02, 3.08, 25.17], [-6.49, 9.29, 27.39], [0.02, 1.54, 27.34], [-6.54, 6.21, 27.26], [-4.27, 12.24, 29.52], [2.14, 4.82, 29.66], [0.03, 3.03, 29.52], [-0.0, 6.14, 7.87], [-2.18, 4.61, 7.94], [-0.0, 9.21, 7.5], [-2.18, 3.11, 9.83], [-0.0, 7.67, 9.88], [-2.18, 6.2, 9.98], [0.0, 6.15, 12.11], [-2.18, 4.62, 12.1], [-0.0, 9.24, 12.06], [-2.18, 3.08, 14.25], [0.0, 7.71, 14.25], [2.18, 6.17, 14.25], [-4.36, 6.17, 16.43], [-2.18, 4.63, 16.43], [0.0, 9.25, 16.43], [-2.18, 3.08, 18.61], [0.0, 7.71, 18.61], [2.18, 6.17, 18.61], [0.0, 6.17, 20.79], [-2.18, 4.63, 20.79], [0.0, 9.25, 20.79], [-2.18, 3.08, 22.97], [0.0, 7.71, 22.97], [2.18, 6.17, 22.97], [0.0, 6.16, 25.16], [-2.18, 4.62, 25.16], [-4.36, 3.08, 25.15], [-2.18, 3.08, 27.33], [-0.02, 7.66, 27.29], [2.2, 6.19, 27.36], [-0.05, 6.13, 29.46], [-2.15, 4.57, 29.53], [-0.03, 9.19, 29.48], [0.05, 4.63, 42.72], [-5.4, 10.8, 42.83], [-6.49, 9.27, 40.06], [1.14, 6.19, 40.06], [0.05, 4.64, 37.43], [-5.4, 10.81, 37.43], [2.14, 3.16, 34.79], [1.16, 6.32, 34.71], [0.07, 4.55, 32.2], [3.18, 4.85, 32.18], [-4.31, 7.72, 42.72], [-1.04, 7.72, 42.83], [-2.13, 6.19, 40.06], [-3.22, 9.27, 40.06], [-4.31, 7.73, 37.43], [-1.04, 7.73, 37.43], [-2.1, 6.16, 34.91], [-3.18, 9.3, 34.92], [-4.4, 7.81, 32.5], [-0.95, 7.56, 32.3], [-2.13, 1.55, 42.72], [-7.58, 7.72, 42.83], [-8.67, 6.19, 40.06], [-1.04, 3.1, 40.06], [-2.13, 1.56, 37.43], [-7.58, 7.73, 37.43], [-4.37, 12.3, 34.77], [-1.09, 3.0, 34.73], [-2.29, 1.8, 31.58], [-7.53, 7.54, 32.17], [-6.49, 4.63, 42.72], [-3.22, 4.63, 42.83], [-4.31, 3.1, 40.06], [-5.4, 6.19, 40.06], [-6.49, 4.64, 37.43], [-3.22, 4.64, 37.43], [-4.28, 3.23, 34.7], [-5.54, 6.17, 34.87], [-6.35, 4.52, 31.91], [-3.02, 5.07, 32.05]], "largest_force_eV_per_A": 0.016}, "notes_on_the_results": {"warnings": ["Alone, the slab of ZrCoBi has states deep in its gap, as a face that isn't fully reconstructed does. Its bare levels, the dipole and the work may therefore be far from a real surface's, and so may the line-up where the crystals hardly bond."]}, "run_times": ["structure search with the learned potential PET-MAD and D3 (139 atoms): 213 s on 16 vCPUs (AMD EPYC).", "r²SCAN+rVV10 potentials and edges of a bulk crystal in our DFT code (3 atoms): 6 s on 16 vCPUs (AMD EPYC).", "HSE06 band edges of a bulk crystal in our DFT code (3 atoms): 12 s on 16 vCPUs (Intel Xeon).", "r²SCAN+rVV10 relaxation of a slab in our DFT code, 3 runs (40 to 139 atoms): 100 to 1,057 s each on 16 vCPUs (AMD EPYC, Intel Xeon).", "r²SCAN+rVV10 single point of a slab in our DFT code (139 atoms): 336 s on 60 vCPUs (AMD EPYC).", "r²SCAN+rVV10 single point of a slab in our DFT code, 2 runs (40 to 99 atoms): 82 to 372 s each on 16 vCPUs (AMD EPYC, Intel Xeon)."]}